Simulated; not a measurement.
{"formula": "Ag2GeTeO6", "space_group": "P-31c", "property": "Bader charges", "method": {"name": "r²SCAN, with Bader's analysis of the density", "program": "our DFT code", "known_error": "In our tests on over 100 crystals, our DFT code's and VASP's mean charges of an element differed by 0.01 e in the median, and by about 0.3 e at most, in perchlorates, where our DFT code's match a calculation with all the electrons."}, "notes": ["A Bader charge is not an oxidation state: in a salt it's usually smaller, and in an alloy it also counts how the atoms share the space.", "Our own script averages the atoms' charges, and gives any maximum of the density on a bond between two like atoms of a non-metal or metalloid to those atoms.", "The values leave out spin–orbit coupling.", "The remaining notes are on the crystal's structure and ground state.", "r²SCAN puts Cu's and Ag's filled d levels too high, so such a compound's gap is typically 0.8 to 1.5 eV too narrow, and can close."], "values": {"mean_charges_e": {"Ag": 0.73, "Ge": 2.51, "Te": 3.36, "O": -1.22}, "mean_basin_volumes_Å3": {"Ag": 18.0, "Ge": 6.1, "Te": 8.9, "O": 12.9}}, "structure": {"cell": {"a": 5.117, "c": 11.317}, "sites": [["Ag", "4f", "1/3", "2/3", 0.535], ["Ge", "2c", "1/3", "2/3", 0.25], ["Te", "2a", 0, 0, 0.25], ["O", "12i", 0.0539, 0.3393, 0.1545]], "relaxed_in": "r²SCAN", "starting_structure": "a guess, made by putting other elements into another crystal's structure, and relaxing or resizing it with learned potentials"}, "ground_state": {"method": "r²SCAN", "program": "our DFT code", "energy_above_hull_meV_per_atom": 0, "magnetic_order": "none"}, "run_times": {"this_property": ["Our DFT code, r²SCAN single point with Bader charges (20 atoms, 256 k-points): 31 s on 4 vCPUs (AMD EPYC)."]}}